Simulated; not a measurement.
{"material": "Pm-3m LiTl(110) on R-3m B(01-12)", "family": "metals on semiconductors and insulators", "design": {"substrate": "B", "film": "LiTl", "fit": 1}, "method": "One abrupt interface between two stoichiometric slabs in vacuum, at 0 K, with the film strained to the substrate. Indices are on the axes of each space group's standard setting. Each crystal was relaxed beforehand in r²SCAN+rVV10 in VASP. The learned potential PET-MAD ranked its faces and endings, and with D3 chose the arrangement, and but for magnetic metals and some other magnets set the film's thinning and inner displacements and each slab's far face, which DFT holds as they are. r²SCAN+rVV10 in our DFT code (PAW, 480 eV, dipole correction) relaxed up to 6 Å on each side of the interface, and the same atoms of each slab alone, for up to three pairs of endings. The values are those of the pair with the highest work of separation less the cost of its two cuts, which is the potential's less what the bare slabs gain in DFT. Band edges are those of the unstrained bulk crystals in HSE06, plus any spin–orbit shift from r²SCAN in VASP, lined up by the atoms' potentials in each slab's middle, and followed to the interface along any field there.", "check_against_measurements": {"summary": "The barriers were compared with published measurements on 249 pairs, whatever face was measured and with a pair's two barriers related by its measured gap, and were 0.45 eV off for electrons and 0.53 for holes (root mean square), with the largest misses on wide gaps. Their differences between two substrates under one metal beat predicting none, though for electrons only narrowly without the gaps of over 5 eV, but those between two metals on one substrate didn't: they were 0.44 eV off against 0.38, though 70% of those measured at 0.2 eV or more had the right sign. The works were compared with those of 62 pairs, mostly from liquid drops on ceramics or glass and then raised by 28% (the median by which the solid metals' calculated surface energies exceed their liquids' measured surface tensions), and were 0.76 J/m² too high on average, most of all on nitrides, SiC and diamond, and their differences were worse than predicting none (1.04 against 0.54 J/m²). The dipole is unchecked. Where two metals' barriers were calculated to differ by 0.65 eV or more, the measured difference was typically a third of that, so a ranking of metals is the calculation's, and may not hold in real contacts. The 25 electron barriers that were calculated at 0.6 eV or less, with 1.5 eV or more for holes, were 0.5 eV too low on average. About a fifth of the library was added after this comparison: most of its magnets, ordered alloys and semimetals, every crystal of over 24 atoms, and those with Pr, Nd or a noble gas. Eleven electron barriers with those metals, seven of them Cr's, were then 0.77 eV off, or 0.43 without Cr on BN, which was 2.2 eV too low. Three more were stopped unfinished.", "properties": {"electron barrier": {"bar": "missed, with an error in a change of substrate of 0.63 eV, against a bar of 0.40 and 1.31 for predicting no change", "least_change_taken_as_resolved": "0.65 eV"}, "hole barrier": {"bar": "missed, with an error in a change of substrate of 0.80 eV, against a bar of 0.40 and 1.71 for predicting no change", "least_change_taken_as_resolved": "0.8 eV"}}, "failed": {"a barrier's change between two metals on one substrate": "an error of 0.44 eV, against a bar of 0.40 and 0.38 for predicting no change", "work of separation": "an error in a change of 1.04 J/m², against a bar of 0.45 and 0.54 for predicting no change"}}, "known_limit": "Against measurements of liquid metals on crystals with a gap, this method's works of separation did worse than predicting no change. They are those of ideal, clean faces, and can be many times the measured ones, above all on diamond, SiC and nitrides. Our DFT code often warns that a k-mesh, which is shifted off Γ, lacks the crystal's symmetry. For 107 bulk crystals with that warning, the HSE06 gaps were within 0.1 eV of VASP's. Its effect on the slabs is untested.", "warnings": ["Nothing tests how far the two crystals would react in time, or whether this interface could be grown. Other faces, endings or oxygen contents can give very different values."], "caution": "Some of these results are doubtful; see the notes after them.", "substrate": {"formula": "B", "space_group": "R-3m", "lattice_lengths_A": [4.896, 4.896, 12.508], "face": "(01-12)", "cells_in_the_ending": 1, "outer_planes_before_relaxing": "B, B₂ at 0.4 Å, B₂ at 1.0 Å, B₂ at 1.6 Å", "hse06_gap_eV": 2.05, "r2scan_rvv10_gap_without_spin_orbit_coupling_eV": 1.59, "spin_orbit_coupling_included": false, "bare_ionisation_energy_eV": 5.42, "bare_electron_affinity_eV": 3.37}, "film": {"formula": "LiTl", "space_group": "Pm-3m", "lattice_lengths_A": [3.43, 3.43, 3.43], "face": "(110)", "cells_in_the_ending": 1, "outer_planes_before_relaxing": "LiTl, LiTl at 2.4 Å", "on_the_relaxed_bare_face": "each element's outermost atom lies at a depth of 0.0 Å for Li and 0.1 Å for Tl", "note": "The lattice lengths are the unstrained crystal's, and the bare levels the strained film's.", "bare_work_function_eV": 3.67}, "fit": "3 cells of LiTl(110) on 2 of B(01-12), with [1-10] along [2-1-10], in 49.3 Å² and 150 atoms; the film is strained by +0.9% and −2.1% in the plane and +0.8% along its normal", "values": {"electron_barrier_eV": 1.43, "hole_barrier_eV": 0.62, "work_of_separation_J_per_m2": 1.94, "shortest_distance_across_A": 2.32, "interface_dipole_eV": -1.13}, "standard_errors": {}, "definitions": {"electron_barrier_eV": "The substrate's conduction edge less the Fermi level.", "hole_barrier_eV": "The Fermi level less the substrate's valence edge.", "work_of_separation_J_per_m2": "The energy to part the interface into two relaxed slabs, with the film still strained.", "shortest_distance_across_A": "The shortest distance between an atom of the substrate and one of the film.", "interface_dipole_eV": "How far joining raises the film's levels against the substrate's, from where a common vacuum level puts them."}, "search": ["the learned potential PET-MAD, with D3's dispersion, relaxed 32 placings, and has a work of separation of 2.29 J/m² for this one", "B ends, before relaxing and in one cell of its face, in B, B₂ at 0.4 Å, B₂ at 1.0 Å, B₂ at 1.6 Å", "LiTl ends, before relaxing and in one cell of its face, in LiTl, LiTl at 2.4 Å"], "other_endings": [], "bonding": "shortest distance across 2.32 Å (Tl–B, the film's atom first); contacts within 1.17 times their covalent radii and 0.7 Å of both atoms' shortest: Tl–B 12.2 per nm² at 2.32–2.67 Å, Li–B 20.3 per nm² at 2.33–2.44 Å", "structure": {"cell_A": [[4.896, 0.0, 0.0], [0.0, 10.075, 0.0], [0.0, 0.0, 43.2]], "symbols": "B B B B B B B B B B B B B B B B B B B B B B B B B B B B B B B B B B B B B B B B B B B B B B B B B B B B B B B B B B B B B B B B B B B B B B B B B B B B B B B B B B B B B B B B B B B B B B B B B B B B B B B B B B B B B B B B B B B B B B B B Li Tl Li Tl Li Tl Li Tl Li Tl Li Tl Li Tl Li Tl Li Tl Li Tl Li Tl Li Tl Li Tl Li Tl Li Tl", "substrate_atoms": 120, "positions_from_the_learned_potential_A": [[2.45, 2.43, 7.37], [3.26, 3.79, 7.72], [1.64, 3.79, 7.72], [4.01, 2.33, 8.26], [0.88, 2.33, 8.26], [2.45, 1.38, 8.71], [2.45, 4.8, 8.82], [0.98, 3.83, 9.31], [3.91, 3.83, 9.31], [1.58, 2.27, 9.94], [3.31, 2.27, 9.94], [2.45, 3.78, 10.32], [4.9, 4.81, 10.7], [0.87, 1.28, 11.09], [4.02, 1.28, 11.08], [1.44, 4.74, 11.73], [3.45, 4.74, 11.73], [0.0, 3.77, 12.18], [4.9, 2.11, 12.32], [3.45, 1.14, 12.77], [1.44, 1.14, 12.77], [4.03, 4.61, 13.43], [0.87, 4.61, 13.43], [4.9, 1.1, 13.8], [2.45, 2.11, 14.21], [3.32, 3.64, 14.58], [1.58, 3.64, 14.58], [3.89, 2.08, 15.24], [1.0, 2.08, 15.24], [2.45, 1.11, 15.69], [2.45, 4.49, 15.83], [1.0, 3.52, 16.28], [3.89, 3.52, 16.28], [1.58, 1.95, 16.94], [3.32, 1.95, 16.94], [2.45, 3.48, 17.31], [4.9, 4.49, 17.72], [0.87, 0.98, 18.09], [4.03, 0.98, 18.09], [1.44, 4.46, 18.75], [3.45, 4.46, 18.75], [0.0, 3.49, 19.2], [4.9, 1.83, 19.34], [3.46, 0.86, 19.78], [1.44, 0.86, 19.78], [4.02, 4.32, 20.42], [0.87, 4.32, 20.42], [0.0, 0.79, 20.82], [2.45, 1.79, 21.19], [3.3, 3.31, 21.53], [1.59, 3.31, 21.53], [3.89, 1.77, 22.23], [1.01, 1.77, 22.23], [2.45, 0.81, 22.77], [2.45, 4.21, 22.73], [0.9, 3.29, 23.18], [3.99, 3.29, 23.18], [1.59, 1.83, 23.91], [3.3, 1.83, 23.91], [2.45, 3.31, 24.21], [2.45, 7.47, 7.37], [3.26, 8.83, 7.72], [1.64, 8.83, 7.72], [4.01, 7.37, 8.26], [0.88, 7.36, 8.26], [2.45, 6.41, 8.71], [2.45, 9.83, 8.82], [0.98, 8.87, 9.31], [3.91, 8.87, 9.31], [1.58, 7.3, 9.94], [3.31, 7.31, 9.94], [2.45, 8.81, 10.32], [4.9, 9.85, 10.7], [0.87, 6.32, 11.09], [4.02, 6.32, 11.08], [1.44, 9.77, 11.73], [3.45, 9.77, 11.73], [0.0, 8.8, 12.18], [4.9, 7.14, 12.32], [3.45, 6.17, 12.77], [1.44, 6.17, 12.77], [4.03, 9.65, 13.43], [0.87, 9.65, 13.43], [4.9, 6.14, 13.8], [2.45, 7.15, 14.21], [3.32, 8.68, 14.58], [1.58, 8.68, 14.58], [3.89, 7.12, 15.24], [1.0, 7.12, 15.24], [2.45, 6.15, 15.69], [2.45, 9.52, 15.83], [1.0, 8.55, 16.28], [3.89, 8.55, 16.28], [1.58, 6.99, 16.94], [3.32, 6.99, 16.94], [2.45, 8.52, 17.31], [4.9, 9.53, 17.72], [0.87, 6.02, 18.09], [4.03, 6.02, 18.09], [1.44, 9.49, 18.75], [3.45, 9.49, 18.75], [0.0, 8.52, 19.2], [4.9, 6.87, 19.34], [3.46, 5.9, 19.77], [1.44, 5.9, 19.77], [4.02, 9.35, 20.44], [0.87, 9.36, 20.44], [0.0, 5.83, 20.82], [2.45, 6.87, 21.17], [3.3, 8.37, 21.58], [1.59, 8.37, 21.58], [3.89, 6.79, 22.21], [1.01, 6.79, 22.21], [2.45, 5.84, 22.66], [2.45, 9.22, 22.87], [0.91, 8.23, 23.26], [3.98, 8.23, 23.26], [1.6, 6.72, 23.87], [3.28, 6.72, 23.88], [2.44, 8.19, 24.27], [4.89, 0.1, 35.83], [2.44, 1.77, 35.73], [2.46, 0.1, 33.25], [0.01, 1.78, 33.44], [0.02, 0.1, 30.93], [2.46, 1.78, 30.93], [2.45, 0.16, 28.69], [0.0, 1.85, 28.37], [4.89, 0.15, 23.98], [2.45, 1.37, 26.2], [4.89, 3.46, 35.83], [2.44, 5.13, 35.73], [2.46, 3.46, 33.25], [0.01, 5.14, 33.44], [0.02, 3.46, 30.93], [2.46, 5.14, 30.93], [2.45, 3.54, 28.37], [0.01, 5.2, 28.12], [4.9, 2.97, 25.27], [2.46, 5.18, 25.76], [4.89, 6.81, 35.83], [2.44, 8.49, 35.73], [2.46, 6.82, 33.25], [0.01, 8.49, 33.44], [0.02, 6.82, 30.93], [2.46, 8.5, 30.93], [2.46, 6.7, 28.61], [0.0, 8.5, 28.47], [0.0, 7.11, 25.44], [2.45, 8.47, 26.56]], "relaxed_positions_A": [[2.45, 2.43, 7.37], [3.26, 3.79, 7.72], [1.64, 3.79, 7.72], [4.01, 2.33, 8.26], [0.88, 2.33, 8.26], [2.45, 1.38, 8.71], [2.45, 4.8, 8.82], [0.98, 3.83, 9.31], [3.91, 3.83, 9.31], [1.58, 2.27, 9.94], [3.31, 2.27, 9.94], [2.45, 3.78, 10.32], [4.9, 4.81, 10.7], [0.87, 1.28, 11.09], [4.02, 1.28, 11.08], [1.44, 4.74, 11.73], [3.45, 4.74, 11.73], [0.0, 3.77, 12.18], [4.9, 2.11, 12.32], [3.45, 1.14, 12.77], [1.44, 1.14, 12.77], [4.03, 4.61, 13.43], [0.87, 4.61, 13.43], [4.9, 1.1, 13.8], [2.45, 2.11, 14.21], [3.32, 3.64, 14.58], [1.58, 3.64, 14.58], [3.89, 2.08, 15.24], [1.0, 2.08, 15.24], [2.45, 1.11, 15.69], [2.45, 4.49, 15.83], [1.0, 3.52, 16.28], [3.89, 3.52, 16.28], [1.58, 1.95, 16.94], [3.32, 1.95, 16.94], [2.45, 3.48, 17.31], [4.9, 4.49, 17.72], [0.87, 0.98, 18.09], [4.03, 0.98, 18.09], [1.44, 4.46, 18.75], [3.45, 4.46, 18.75], [0.0, 3.49, 19.2], [4.9, 1.83, 19.34], [3.45, 0.86, 19.79], [1.45, 0.86, 19.8], [4.03, 4.33, 20.43], [0.87, 4.33, 20.43], [-0.0, 0.82, 20.82], [2.45, 1.82, 21.26], [3.31, 3.36, 21.57], [1.59, 3.36, 21.57], [3.9, 1.82, 22.27], [1.0, 1.82, 22.27], [2.45, 0.86, 22.8], [2.45, 4.26, 22.78], [0.92, 3.34, 23.22], [3.98, 3.34, 23.22], [1.58, 1.87, 23.97], [3.31, 1.87, 23.97], [2.45, 3.37, 24.25], [2.45, 7.47, 7.37], [3.26, 8.83, 7.72], [1.64, 8.83, 7.72], [4.01, 7.37, 8.26], [0.88, 7.36, 8.26], [2.45, 6.41, 8.71], [2.45, 9.83, 8.82], [0.98, 8.87, 9.31], [3.91, 8.87, 9.31], [1.58, 7.3, 9.94], [3.31, 7.31, 9.94], [2.45, 8.81, 10.32], [4.9, 9.85, 10.7], [0.87, 6.32, 11.09], [4.02, 6.32, 11.08], [1.44, 9.77, 11.73], [3.45, 9.77, 11.73], [0.0, 8.8, 12.18], [4.9, 7.14, 12.32], [3.45, 6.17, 12.77], [1.44, 6.17, 12.77], [4.03, 9.65, 13.43], [0.87, 9.65, 13.43], [4.9, 6.14, 13.8], [2.45, 7.15, 14.21], [3.32, 8.68, 14.58], [1.58, 8.68, 14.58], [3.89, 7.12, 15.24], [1.0, 7.12, 15.24], [2.45, 6.15, 15.69], [2.45, 9.52, 15.83], [1.0, 8.55, 16.28], [3.89, 8.55, 16.28], [1.58, 6.99, 16.94], [3.32, 6.99, 16.94], [2.45, 8.52, 17.31], [4.9, 9.53, 17.72], [0.87, 6.02, 18.09], [4.03, 6.02, 18.09], [1.44, 9.49, 18.75], [3.45, 9.49, 18.75], [0.0, 8.52, 19.2], [4.9, 6.87, 19.34], [3.45, 5.9, 19.79], [1.44, 5.9, 19.79], [4.03, 9.37, 20.45], [0.87, 9.37, 20.45], [-0.0, 5.86, 20.82], [2.45, 6.89, 21.23], [3.31, 8.41, 21.62], [1.59, 8.41, 21.62], [3.89, 6.83, 22.25], [1.0, 6.83, 22.25], [2.45, 5.89, 22.69], [2.45, 9.27, 22.9], [0.92, 8.28, 23.3], [3.98, 8.28, 23.3], [1.6, 6.76, 23.93], [3.3, 6.76, 23.93], [2.45, 8.24, 24.31], [4.88, 0.08, 35.96], [2.43, 1.76, 35.86], [2.44, 0.09, 33.38], [0.0, 1.76, 33.56], [0.0, 0.09, 31.06], [2.45, 1.77, 31.06], [2.45, 0.12, 28.8], [0.0, 1.77, 28.43], [4.9, 0.13, 24.47], [2.45, 1.45, 26.29], [4.88, 3.44, 35.96], [2.43, 5.12, 35.86], [2.44, 3.44, 33.38], [0.0, 5.12, 33.56], [0.0, 3.45, 31.06], [2.45, 5.13, 31.06], [2.45, 3.51, 28.5], [0.0, 5.11, 28.27], [4.9, 3.08, 25.35], [2.45, 5.18, 25.91], [4.88, 6.8, 35.96], [2.43, 8.48, 35.86], [2.44, 6.8, 33.38], [0.0, 8.48, 33.56], [0.0, 6.81, 31.06], [2.45, 8.48, 31.06], [2.45, 6.67, 28.61], [0.0, 8.51, 28.54], [0.0, 6.93, 25.67], [2.45, 8.53, 26.62]], "largest_force_eV_per_A": 0.04}, "notes_on_the_results": {"warnings": ["The joined cell has rearranged, moving an atom of Li in LiTl by 1.7 Å, and another search could end elsewhere."]}, "run_times": ["structure search with the learned potential PET-MAD and D3 (150 atoms): 210 s on 16 vCPUs (Intel Xeon).", "r²SCAN+rVV10 potentials and edges of a bulk crystal in our DFT code (12 atoms): 4 s on 16 vCPUs (AMD EPYC).", "HSE06 band edges of a bulk crystal in our DFT code (12 atoms): 7 s on 16 vCPUs (Intel Xeon).", "r²SCAN+rVV10 relaxation of a slab in our DFT code, 3 runs (30 to 150 atoms): 28 to 413 s each on 16 vCPUs (Intel Xeon).", "r²SCAN+rVV10 single point of a slab in our DFT code, 3 runs (30 to 150 atoms): 80 to 250 s each on 16 vCPUs (Intel Xeon)."]}